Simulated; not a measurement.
{"series": "added HX (0.8 per nm², or 1/3 for each (1×1) cell of the unreconstructed face), on hydroxylated monoclinic ZrO₂(-111), with 4.5 bridging OH per nm²", "what_changes": "the halogen X", "about": "These values are gathered from the members' own records, and the series may have further members that aren't given here. A pair of members is compared in the methods that have both. The methods disagree on it if two put it in opposite orders, each by more than any stated margin, and it's otherwise too close to tell if one is within that margin. Signs are counted likewise. A percentage is null where the mean size is within the margin. Agreement between methods doesn't show that they're right.", "quantities": [{"quantity": "the mean energy of HX(g) → HX(surface, split or whole), in eV", "methods_and_checks": ["r²SCAN+rVV10, on the lowest structures that a search on learned potentials and DFT's relaxations found. A mean or a change counts from the starting surface. RPBE, rev-vdW-DF2 and HSE06 are single points on the r²SCAN+rVV10 structures and lattice, and of those only rev-vdW-DF2 has dispersion. The cell keeps the untreated lattice, so a modified layer can be strained. Energies have no zero-point, thermal or spin–orbit terms, and none is a barrier. These values haven't been checked against measurements."], "members": [{"member": "F", "note": "Back bonds broken in the cell: 1 (1 of them to the starting surface's bridging OH, NHₓ or F). Added atoms that lie beneath a neighbour, other than H on N, O or a halogen: 0. Still whole: 0 of the 1 HF. Formed, and still on the surface: 1 H₂O (1 bonded to an atom of the surface).", "r²SCAN+rVV10": -1.8, "RPBE": -1.36, "rev-vdW-DF2": -1.64, "HSE06": -1.67}, {"member": "Cl", "note": "Back bonds broken in the cell: 3 (3 of them to the starting surface's bridging OH, NHₓ or F). Added atoms that lie beneath a neighbour, other than H on N, O or a halogen: 0. Still whole: 0 of the 1 HCl. New bonds among the surface's own atoms: 1 Zr–O. Formed, and still on the surface: 1 H₂O (1 bonded to an atom of the surface).", "r²SCAN+rVV10": -1.91, "RPBE": -1.2, "rev-vdW-DF2": -1.71, "HSE06": -1.65}], "agreement": {"margin": 0.03, "all methods": {"on_each_member's_sign": {"agree": 2, "disagree": 0}, "on_each_pair's_order": {"agree": 0, "disagree": 1}}, "RPBE against r²SCAN+rVV10": {"on_each_member's_sign": {"agree": 2, "disagree": 0}, "on_each_pair's_order": {"agree": 0, "disagree": 1}, "mean_difference": 0.575, "mean_absolute_difference_as_percent_of_the_mean_size": 31.0, "mean_absolute_difference_in_changes_between_members_as_percent_of_their_mean_size": 245.5}, "rev-vdW-DF2 against r²SCAN+rVV10": {"on_each_member's_sign": {"agree": 2, "disagree": 0}, "on_each_pair's_order": {"agree": 1, "disagree": 0}, "mean_difference": 0.18, "mean_absolute_difference_as_percent_of_the_mean_size": 9.7, "mean_absolute_difference_in_changes_between_members_as_percent_of_their_mean_size": 36.4}, "HSE06 against r²SCAN+rVV10": {"on_each_member's_sign": {"agree": 2, "disagree": 0}, "on_each_pair's_order": {"agree": 0, "disagree": 0, "too_close_to_tell": 1}, "mean_difference": 0.195, "mean_absolute_difference_as_percent_of_the_mean_size": 10.5, "mean_absolute_difference_in_changes_between_members_as_percent_of_their_mean_size": 118.2}}}, {"quantity": "the rise of the vacuum level over the slab's inside, in eV", "methods_and_checks": ["r²SCAN+rVV10, on the lowest structures that a search on learned potentials and DFT's relaxations found. A mean or a change counts from the starting surface. RPBE, rev-vdW-DF2 and HSE06 are single points on the r²SCAN+rVV10 structures and lattice, and of those only rev-vdW-DF2 has dispersion. The cell keeps the untreated lattice, so a modified layer can be strained. Energies have no zero-point, thermal or spin–orbit terms, and none is a barrier. These values haven't been checked against measurements. A rebuilt layer's shift of levels depends on the structure that its search ended in, which all the methods share. In 76 such layers a second search moved it by a mean 22% (0.24 eV) in r²SCAN+rVV10, and by up to 2 eV, with a change of sign. It moved 78 plain overlayers' shifts by a mean 4%, and seven of those by 0.05 to 0.5 eV."], "members": [{"member": "F", "r²SCAN+rVV10": 0.1, "RPBE": 0.1, "rev-vdW-DF2": 0.09, "HSE06": 0.12}, {"member": "Cl", "r²SCAN+rVV10": 0.25, "RPBE": 0.26, "rev-vdW-DF2": 0.23, "HSE06": 0.26}], "agreement": {"margin": 0.03, "all methods": {"on_each_member's_sign": {"agree": 2, "disagree": 0}, "on_each_pair's_order": {"agree": 1, "disagree": 0}}, "RPBE against r²SCAN+rVV10": {"on_each_member's_sign": {"agree": 2, "disagree": 0}, "on_each_pair's_order": {"agree": 1, "disagree": 0}, "mean_difference": 0.005, "mean_absolute_difference_as_percent_of_the_mean_size": 2.9, "mean_absolute_difference_in_changes_between_members_as_percent_of_their_mean_size": 6.7}, "rev-vdW-DF2 against r²SCAN+rVV10": {"on_each_member's_sign": {"agree": 2, "disagree": 0}, "on_each_pair's_order": {"agree": 1, "disagree": 0}, "mean_difference": -0.015, "mean_absolute_difference_as_percent_of_the_mean_size": 8.6, "mean_absolute_difference_in_changes_between_members_as_percent_of_their_mean_size": 6.7}, "HSE06 against r²SCAN+rVV10": {"on_each_member's_sign": {"agree": 2, "disagree": 0}, "on_each_pair's_order": {"agree": 1, "disagree": 0}, "mean_difference": 0.015, "mean_absolute_difference_as_percent_of_the_mean_size": 8.6, "mean_absolute_difference_in_changes_between_members_as_percent_of_their_mean_size": 6.7}}}, {"quantity": "the energy to take off H₂O(g), in eV", "methods_and_checks": ["r²SCAN+rVV10. Each value is one local removal from the lowest structure that a search found, with ligands from within 5 Å. What stays behind was only relaxed, so a value is an upper bound, and can jump by several eV between members with the atom that was within reach and how well its hole heals. All the methods share those structures, so their agreement doesn't make such a jump a trend in etching. None has been checked against a measurement. RPBE, rev-vdW-DF2 and HSE06 are single points on the r²SCAN+rVV10 structures and lattice, and of those only rev-vdW-DF2 has dispersion. The cell keeps the untreated lattice, so a modified layer can be strained. Energies have no zero-point, thermal or spin–orbit terms, and none is a barrier."], "members": [{"member": "F", "note": "Bonds cut: 1 Zr–O. It had 2 of its 2 ligands already.", "r²SCAN+rVV10": 1.25, "RPBE": 0.6, "rev-vdW-DF2": 1.09, "HSE06": 0.99}, {"member": "Cl", "note": "Bonds cut: 1 Zr–O. It had 2 of its 2 ligands already.", "r²SCAN+rVV10": 1.32, "RPBE": 0.7, "rev-vdW-DF2": 1.19, "HSE06": 1.04}], "agreement": {"margin": 0.03, "all methods": {"on_each_member's_sign": {"agree": 2, "disagree": 0}, "on_each_pair's_order": {"agree": 1, "disagree": 0}}, "RPBE against r²SCAN+rVV10": {"on_each_member's_sign": {"agree": 2, "disagree": 0}, "on_each_pair's_order": {"agree": 1, "disagree": 0}, "mean_difference": -0.635, "mean_absolute_difference_as_percent_of_the_mean_size": 49.4, "mean_absolute_difference_in_changes_between_members_as_percent_of_their_mean_size": 42.9}, "rev-vdW-DF2 against r²SCAN+rVV10": {"on_each_member's_sign": {"agree": 2, "disagree": 0}, "on_each_pair's_order": {"agree": 1, "disagree": 0}, "mean_difference": -0.145, "mean_absolute_difference_as_percent_of_the_mean_size": 11.3, "mean_absolute_difference_in_changes_between_members_as_percent_of_their_mean_size": 42.9}, "HSE06 against r²SCAN+rVV10": {"on_each_member's_sign": {"agree": 2, "disagree": 0}, "on_each_pair's_order": {"agree": 1, "disagree": 0}, "mean_difference": -0.27, "mean_absolute_difference_as_percent_of_the_mean_size": 21.0, "mean_absolute_difference_in_changes_between_members_as_percent_of_their_mean_size": 28.6}}}]}